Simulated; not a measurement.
{"formula": "MnAsTe", "space_group": "P2_1/c", "property": "magnetic ground state among collinear orders", "method": {"name": "r²SCAN", "program": "dft", "known_error": "On metals of V to Ni other than oxides and halides in our tests, it told rightly whether a magnet has a net moment or is an antiferromagnet in 82 of 96, made strong magnets' net moments 14% too large on average, and gave moments to 13 of 22 that have no magnetic order. Its competing phases and elements may have used any of our builds. Put on one zero, their energies agreed within 0.13 meV per atom in nine of ten, but about one magnetic run in fifty ended in another state."}, "notes": ["The moments are spins alone, and a site's is that within a sphere whose radius is about 0.4 of its atom's shortest bond.", "The values with spin–orbit coupling rest on a further run, with no atom moved and the spins started along c. All the others leave it out.", "The polarisation is averaged over about 0.1 eV.", "r²SCAN can give a metal moments that are too large, or that the real one lacks, and can choose the wrong order.", "r²SCAN's large moments on Mn made several metals' volumes over 5% too large in our tests."], "caution": "Some of these results are doubtful; see the notes after them.", "structure": {"cell": {"a": 6.699, "b": 6.629, "c": 6.697, "beta": 106.04}, "sites": [["Mn", "4e", 0.231, 0.0146, 0.2407], ["As", "4e", 0.1438, 0.1271, 0.854], ["Te", "4e", 0.3386, 0.6135, 0.1631]], "relaxed_in": "r²SCAN", "starting_structure": "a guess, made by putting other elements into another crystal's structure, and relaxing or resizing it with learned potentials"}, "values": {"magnetic_order": "ferromagnetic", "kind_of_order_is_decided_in_this_method": true, "net_moment_μB_per_formula_unit": 4.0, "magnetisation_T": 0.65, "site_moments_μB": {"Mn": 3.98, "As": -0.15}, "spin_polarisation_at_fermi_level_percent": 100, "whole_band_gap_of_the_insulating_spin_eV": 0.66, "with_spin_orbit": {"sizes_of_spin_moments_μB": {"Mn": 3.98, "As": 0.16}, "net_spin_moment_μB_per_formula_unit": 4.0}, "without_it_on_the_same_k_points": {"sizes_of_spin_moments_μB": {"Mn": 3.98, "As": 0.16}, "net_spin_moment_μB_per_formula_unit": 4.0}, "list_of_orders": [{"order": "parallel spins", "energy_meV_per_magnetic_atom": 0}, {"order": "spins opposed in none of the Mn–Mn pairs at 3.81 Å, all at 4.26 Å and none at 4.56 Å", "energy_meV_per_magnetic_atom": 24}, {"order": "spins opposed in all of the Mn–Mn pairs at 3.81 Å, all at 4.26 Å and all at 4.56 Å", "energy_meV_per_magnetic_atom": 112}, {"order": "spins opposed in all of the Mn–Mn pairs at 3.81 Å, none at 4.26 Å and none at 4.56 Å", "energy_meV_per_magnetic_atom": 116}]}, "ground_state": {"method": "r²SCAN", "program": "dft", "energy_above_hull_meV_per_atom": 102}, "notes_on_the_results": {"notes": ["By their coarse meshes of k-points, the list's energies can be several meV off.", "This is the lowest state found from 26 collinear starts. The list's distances and energies, per Mn, are from rougher runs with fewer k-points, on one structure close to the final one. With the two compared states relaxed and with the full k-points, the best other state lies 20 meV per Mn higher. The best other state turns over less often than the simplest orders do, as with two layers up and two down, or unevenly, as with one spin in four. Against parallel spins, the lowest of the simplest lies at +112 meV per Mn in the rougher runs. The list leaves out further states, from +119 up.", "It is a half-metal, with its gap in the minority spin."]}}